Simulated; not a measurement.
{"subject": "Segregation of Pd to the Σ5 (001) twist boundary of Rh (fcc)", "series": ["Guests at the Σ5 (001) twist boundary of Rh (fcc), in which the guest changes", "Pd at the grain boundaries of Rh (fcc), in which the boundary changes", "Pd at the Σ5 (001) twist boundary of fcc metals, in which the host changes"], "method": "Plane-wave PAW r²SCAN, at a cutoff of 450 eV, with no spin–orbit coupling, zero-point energy or entropy. The periodic cell has 150 sites and one guest for every 0.72 nm² of the boundary, 8.5 Å from its images. Its size is fixed, and its second boundary, whose atoms are held, is 13.6 Å away. The learned potential PET-MAD proposed forms at the boundary from 35 starts. r²SCAN relaxed 7 of those forms, mostly the likeliest to be lowest. The perfect crystal, in a cell of 108 sites, was searched likewise. The starts had the guest both on sites and in holes, and an atom that it replaces goes to the perfect crystal. The boundary has more symmetry than the whole cell, so some of the forms that were relaxed may be near copies. Only the lowest of any that match is listed. A guest beside a vacancy wasn't tried, and a large one may lie lower there. Relaxations ran to 0.015 eV/Å, looser than the program's default, on 5 k-points with a Gaussian smearing of 0.25 eV. Each energy is a single point on 27 k-points, at a smearing of 0.15 eV, with a search for lower electronic states, extrapolated to no smearing. In those the program solves a few k-points and interpolates to the rest, which isn't its default, and the search's trials take a coarser mesh. The other cells' meshes are about as dense. The other methods are such single points on r²SCAN's lowest structures, scaled to their own volume of Rh: PBEsol (360 eV, lengths × 0.9943) and RPBE (360 eV, lengths × 1.0142). Neighbours are an element's atoms up to 1.25 times as far as its nearest. A segregation energy is a form's energy less that of the guest's lowest form in the perfect crystal, so a negative one means that the boundary binds it. Whether the guest would dissolve or precipitate isn't tested.", "known_errors": "In our tests on 14 cases in metals, twice the area moved the lowest segregation energy by 0.04 eV on average (6% of the mean size, and at most 0.20 eV), and the change in the work of separation by 0.05 eV on average (5% of the mean size, and at most 0.39 eV). Harder searches on other potentials found a form over 0.05 eV lower, in the bulk or at the boundary, in none of 40 random cases, and on the faces in 1 of 40.", "lab_check": "This sort missed its lab check, of segregation energies in metals. Differences between guests' enthalpies in one metal were off by 0.43 eV, or 139% of their measured size. The median of three of our higher-energy boundaries stood for a polycrystal. Ours is the lowest site's energy at 0 K, while a measurement is made hot, and averages over many sites.", "clean_boundary": {"method": "r²SCAN", "crystal": "fcc", "sigma": 5, "disorientation_deg": 36.87, "energy_J_m2": 1.203, "excess_volume_A": 0.25, "work_of_separation_J_m2": 4.09, "roomiest_hole_radius_A": 2.0, "roomiest_hole_radius_in_the_bulk_A": 1.9, "repeat_in_coincidence_cells": 1, "found_by": "A search of 1,241 trials on interatomic potentials, ranked by the learned PET-MAD, varied the grains' slide, the boundary's number of atoms and its repeat, at the crystal's composition. r²SCAN relaxed the lowest candidates, and this is the lowest of those that ended soundly, or the simplest that ties with it. Another form lies within 3% of its energy."}, "in_the_perfect_crystal": [{"form": "in place of Rh", "r²SCAN": {"site_without_the_guest": {"neighbours": "12 Rh at a mean 2.69 Å", "Voronoi_volume_A3": 13.7}, "guest_to_neighbours_A": {"Rh": [2.71, 2.71, 2.71, 2.71, 2.71, 2.71, 2.71, 2.71, 2.71, 2.71, 2.71, 2.71]}, "guest_Voronoi_volume_A3": 14.0, "largest_move_of_the_host_A": 0.02, "guest_Bader_charge_e": -0.09}}], "at_the_boundary": [{"form": "in place of Rh, 0.9 Å from the plane (the roomiest site)", "r²SCAN": {"site_without_the_guest": {"neighbours": "12 Rh at a mean 2.77 Å", "Voronoi_volume_A3": 15.3}, "guest_to_neighbours_A": {"Rh": [2.75, 2.75, 2.75, 2.75, 2.78, 2.78, 2.78, 2.78, 2.83, 2.83, 2.83, 2.83]}, "guest_Voronoi_volume_A3": 15.6, "largest_move_of_the_host_A": 0.03, "guest_Bader_charge_e": -0.09, "segregation_energy_eV": -0.38}}, {"form": "in place of Rh, 1.1 Å from the plane", "r²SCAN": {"site_without_the_guest": {"neighbours": "10 Rh at a mean 2.66 Å", "Voronoi_volume_A3": 14.5}, "guest_to_neighbours_A": {"Rh": [2.49, 2.67, 2.67, 2.68, 2.69, 2.7, 2.71, 2.71, 2.76, 2.77]}, "guest_Voronoi_volume_A3": 15.0, "largest_move_of_the_host_A": 0.06, "guest_Bader_charge_e": -0.09, "segregation_energy_eV": -0.16}}, {"form": "in place of Rh, 3.0 Å from the plane (the tightest site)", "r²SCAN": {"site_without_the_guest": {"neighbours": "12 Rh at a mean 2.67 Å", "Voronoi_volume_A3": 13.5}, "guest_to_neighbours_A": {"Rh": [2.66, 2.67, 2.67, 2.67, 2.67, 2.67, 2.68, 2.68, 2.72, 2.72, 2.72, 2.72]}, "guest_Voronoi_volume_A3": 13.7, "largest_move_of_the_host_A": 0.03, "guest_Bader_charge_e": -0.09, "segregation_energy_eV": -0.02}}], "lowest_form": {"segregation_energy_eV": {"r²SCAN": -0.38, "PBEsol": -0.36, "RPBE": -0.35}, "agreement": "The methods agree on the sign. In r²SCAN, PBEsol and RPBE the boundary binds the guest. They span 0.03 eV, or 8% of the largest."}, "cohesion": {"method": "The cell is parted at the weakest cut that was found for the clean boundary (others may be as weak) by 13 Å of vacuum, with a dipole correction, and relaxed. The change in the work of separation is the guest's energy on the faces less that in its lowest form at the boundary (Rice and Wang's measure), so a positive one strengthens it and a negative one embrittles it. This is ideal brittle parting, with no plasticity, and it matters only as far as the guest gathers there. r²SCAN relaxed 2 of the potential's forms on the faces.", "lab_check": "This sort passed its lab check, of the sign of a guest's effect on cohesion in metals. Most of those measurements are loose, and the size of the change is unchecked.", "with_the_guest_in_its_lowest_form_on_or_just_under_either_face": {"form": "in place of Rh, 0.1 Å beyond the outermost plane of a face", "r²SCAN": {"site_without_the_guest": {"neighbours": "8 Rh at a mean 2.66 Å"}, "guest_to_neighbours_A": {"Rh": [2.73, 2.73, 2.73, 2.73, 2.73, 2.73, 2.73, 2.73]}, "largest_move_of_the_host_A": 0.04, "guest_Bader_charge_e": -0.11, "change_in_work_function_eV": -0.02, "segregation_energy_eV": -0.64}, "change_in_work_of_separation_eV_per_guest": {"r²SCAN": -0.26, "PBEsol": -0.25, "RPBE": -0.25}, "at_this_coverage": {"r²SCAN": {"J_m2": -0.06, "percent_of_the_clean_work": -1.4}}, "agreement": "The methods agree on the sign. In r²SCAN, PBEsol and RPBE it lowers the work of separation of the boundary. They span 0.01 eV, or 4% of the largest."}, "with_the_guest_left_where_that_cut_finds_it": "the same form"}, "structure": {"about": "The lowest form at the boundary, relaxed in r²SCAN, in Å, from the guest outwards. The boundary is normal to z.", "cell": [[6.009, 6.009, 0.0], [-6.009, 6.009, 0.0], [-1.795, 2.99, 29.013]], "atoms": "Pd 0.00 0.00 0.00; Rh 1.22 2.44 0.27; Rh -2.45 1.22 0.26; Rh -1.22 -2.45 0.27; Rh 2.45 -1.22 0.26; Rh -0.59 -1.80 -2.03; Rh 1.80 -0.58 -2.03; Rh -1.81 0.60 -2.03; Rh 0.58 1.81 -2.03; Rh -0.60 1.79 2.10; Rh 0.60 -1.80 2.10; Rh -1.80 -0.60 2.10; Rh 1.80 0.60 2.10; Rh -1.21 3.58 0.28; Rh 3.58 1.22 0.28; Rh -3.58 -1.22 0.27; Rh 1.22 -3.58 0.28; Rh 0.00 0.01 -3.87; Rh 0.00 0.00 4.01; Rh 3.00 -3.00 -1.78; Rh -3.01 -3.00 -1.78; Rh 1.21 -2.40 -3.84; Rh 2.41 1.22 -3.84; Rh -2.41 -1.21 -3.84; Rh -1.22 2.42 -3.84; Rh 0.58 -4.22 -2.02; Rh 4.22 0.59 -2.02; Rh -4.23 -0.57 -2.02; Rh -0.59 4.23 -2.02; Rh -4.22 0.60 2.10; Rh 0.60 4.22 2.09; Rh 4.22 -0.60 2.10; Rh -0.60 -4.22 2.09; Rh -3.00 3.00 2.13; Rh 3.01 3.00 2.13; Rh -2.40 1.19 4.01; Rh -1.19 -2.40 4.01; Rh 1.19 2.40 4.01; Rh 2.40 -1.20 4.01; Rh -1.21 -3.59 -3.84; Rh 3.60 -1.21 -3.84; Rh -3.61 1.22 -3.84; Rh 1.21 3.61 -3.84; Rh -1.19 3.61 4.01; Rh 1.19 -3.61 4.01; Rh 3.61 1.19 4.01; Rh -3.61 -1.20 4.01; Rh 0.00 6.01 0.03; Rh 1.81 -0.59 -5.75; Rh -1.81 0.61 -5.75; Rh 0.60 1.82 -5.75; Rh -0.61 -1.80 -5.76; Rh -1.80 -0.61 5.91; Rh -0.60 1.80 5.91; Rh 1.80 0.60 5.91; Rh 0.61 -1.80 5.91; Rh 0.60 -4.19 -5.75; Rh 0.00 -6.00 -3.88; Rh 4.20 0.61 -5.75; Rh 3.00 -3.00 -5.75; Rh -4.20 -0.60 -5.75; Rh -3.01 -3.00 -5.75; Rh -0.61 4.21 -5.76; Rh 0.00 6.01 4.01; Rh -4.21 0.61 5.90; Rh -0.61 -4.21 5.90; Rh 4.21 -0.61 5.90; Rh -3.00 3.00 5.91; Rh 3.01 3.00 5.91; Rh 0.61 4.21 5.91; Rh 0.00 0.01 -7.66; Rh 0.00 0.00 7.80; Rh 2.39 1.21 -7.65; Rh -2.40 -1.19 -7.65; Rh 1.20 -2.40 -7.65; Rh -1.21 2.41 -7.65; Rh -2.40 1.20 7.80; Rh 2.40 -1.20 7.81; Rh 1.21 2.40 7.81; Rh -1.20 -2.41 7.81; Rh 3.61 -1.19 -7.65; Rh -1.21 -3.60 -7.66; Rh 1.20 3.61 -7.65; Rh -1.20 3.60 7.81; Rh 3.61 1.20 7.81; Rh -3.60 -1.20 7.81; Rh 2.40 -4.80 -7.65; Rh -4.80 2.40 7.81; Rh 0.00 -6.00 -7.66; Rh -0.60 -1.80 -9.55; Rh 1.80 -0.60 -9.55; Rh -1.80 0.61 -9.55; Rh 0.59 1.81 -9.55; Rh 0.00 6.01 7.80; Rh 0.60 -1.80 9.70; Rh -1.80 -0.61 9.70; Rh 1.80 0.60 9.71; Rh -0.59 1.80 9.71; Rh 3.00 -2.99 -9.55; Rh -3.00 -2.99 -9.55; Rh 0.59 -4.20 -9.55; Rh -4.21 -0.60 -9.55; Rh 4.21 0.61 -9.55; Rh 0.60 4.21 9.70; Rh -0.59 -4.21 9.71; Rh 3.00 3.01 9.71; Rh -4.21 0.60 9.71; Rh -3.01 3.01 9.71; Rh 5.41 -1.80 -9.55; Rh -1.80 5.40 9.70; Rh -0.01 -0.01 -11.47; Rh 0.01 -0.01 11.62; Rh 2.40 1.21 -11.43; Rh 1.19 -2.39 -11.47; Rh -2.40 -1.20 -11.47; Rh -1.20 2.42 -11.47; Rh -2.40 1.20 11.58; Rh -1.19 -2.40 11.62; Rh 2.39 -1.21 11.62; Rh 1.20 2.42 11.62; Rh -1.20 -3.58 -11.46; Rh 1.19 3.61 -11.46; Rh 3.61 -1.20 -11.46; Rh 3.61 1.20 11.58; Rh -1.19 3.61 11.62; Rh -3.62 -1.21 11.62; Rh 2.40 -4.80 -11.43; Rh -4.81 2.42 11.62; Rh -0.01 -6.02 -11.47; Rh 0.01 6.00 11.62; Rh 0.61 1.79 -13.28; Rh 1.82 -0.58 -13.28; Rh -1.82 0.63 -13.28; Rh -0.61 1.78 13.44; Rh -1.82 -0.59 13.44; Rh 1.82 0.62 13.44; Rh -0.60 -1.80 -13.53; Rh 0.60 -1.80 13.69; Rh -4.19 -0.58 -13.28; Rh 4.19 0.63 -13.28; Rh 2.98 -3.01 -13.28; Rh 0.61 -4.22 -13.28; Rh -3.03 -3.01 -13.28; Rh -2.98 2.99 13.43; Rh -4.19 0.62 13.44; Rh 3.03 2.99 13.43; Rh -0.61 -4.23 13.44; Rh 0.60 4.20 13.69; Rh -1.82 5.42 13.44; Rh 5.41 -1.80 -13.53"}, "run_times": ["relaxations with the learned potential PET-MAD, which propose the guest's sites, 3 runs (108 to 150 atoms): 99 to 128 s each on 16 vCPUs (AMD EPYC, Intel Xeon).", "r²SCAN relaxation, 12 runs (108 to 150 atoms): 100 to 914 s each on 8 vCPUs (AMD EPYC, AMD EPYC 9755, Intel Xeon).", "r²SCAN single point, with a search for lower electronic states, in the DFT code, 2 runs (108 to 150 atoms): 33 to 117 s each on one H200.", "r²SCAN single point, with a search for lower electronic states, in the DFT code, 9 runs (108 to 150 atoms): 297 to 2,146 s each on 16 vCPUs (AMD EPYC, Intel Xeon).", "PBEsol stresses of the perfect crystal, for its lattice, in the DFT code (1 atoms): 6 s on 16 vCPUs (AMD EPYC).", "PBEsol single point, with a search for lower electronic states, in the DFT code, 2 runs (108 atoms): 144 to 409 s each on 8 vCPUs (AMD EPYC, Intel Xeon).", "RPBE stresses of the perfect crystal, for its lattice, in the DFT code (1 atoms): 5 s on 16 vCPUs (AMD EPYC).", "RPBE single point, with a search for lower electronic states, in the DFT code, 2 runs (108 atoms): 247 to 490 s each on 8 vCPUs (AMD EPYC, AMD EPYC 9755).", "PBEsol single point, with a search for lower electronic states, in the DFT code, 2 runs (150 atoms): 510 to 3,271 s each on 16 vCPUs (AMD EPYC, Intel Xeon).", "PBEsol single point, with a search for lower electronic states, in the DFT code, 2 runs (150 atoms): 31 to 41 s each on one H200.", "RPBE single point, with a search for lower electronic states, in the DFT code, 2 runs (150 atoms): 610 to 1,141 s each on 16 vCPUs (AMD EPYC).", "RPBE single point, with a search for lower electronic states, in the DFT code, 2 runs (150 atoms): 27 to 40 s each on one H200.", "r²SCAN relaxation (150 atoms): 25 s on one H200.", "r²SCAN relaxation, 3 runs (150 to 151 atoms): 259 to 1,363 s each on 16 vCPUs (AMD EPYC, Intel Xeon).", "r²SCAN single point, with a search for lower electronic states, in the DFT code, in which at least one calculation stopped for want of memory: 286 s on 16 vCPUs (AMD EPYC).", "r²SCAN single point, with a search for lower electronic states, in the DFT code (150 atoms): 113 s on one H100."]}